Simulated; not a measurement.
{"formula": "CuAlGeS4", "space_group": "I-4", "property": "Bader charges", "method": {"name": "r²SCAN, with Bader's analysis of the density", "program": "our DFT code", "known_error": "In our tests on over 100 crystals, our DFT code's and VASP's mean charges of an element differed by 0.01 e in the median, and by about 0.3 e at most, in perchlorates, where our DFT code's match a calculation with all the electrons."}, "notes": ["A Bader charge is not an oxidation state: in a salt it's usually smaller, and in an alloy it also counts how the atoms share the space.", "Our own script averages the atoms' charges, and gives any maximum of the density on a bond between two like atoms of a non-metal or metalloid to those atoms.", "The remaining notes are on the crystal's structure and ground state.", "r²SCAN puts Cu's and Ag's filled d levels too high, so such a compound's gap is typically 0.6 to 1.1 eV too narrow, and can close."], "values": {"mean_charges_e": {"Cu": 0.54, "Al": 2.33, "Ge": 1.4, "S": -1.07}, "mean_basin_volumes_Å3": {"Cu": 13.9, "Al": 5.3, "Ge": 13.0, "S": 27.1}}, "structure": {"cell": {"a": 5.255, "c": 10.185}, "sites": [["Cu", "2a", 0, 0, 0], ["Al", "2c", 0, 0.5, 0.25], ["Ge", "2b", 0, 0, 0.5], ["S", "8g", 0.2391, 0.2496, 0.6287]], "relaxed_in": "r²SCAN", "starting_structure": "a guess, made by putting other elements into another crystal's structure, and relaxing or resizing it with learned potentials"}, "ground_state": {"method": "r²SCAN", "program": "our DFT code", "energy_above_hull_meV_per_atom": 3, "magnetic_order": "none"}, "run_times": {"this_property": ["Our DFT code, r²SCAN single point with Bader charges (7 atoms, 245 k-points): 12 s on 4 vCPUs (AMD EPYC)."]}}